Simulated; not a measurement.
{"material": "I-42d ZnSnSb₂(100) on I4/mmm CaO₂(001)", "family": "junctions of semiconductors and insulators", "design": {"substrate": "CaO2", "film": "ZnSnSb2", "fit": 1}, "method": "One abrupt interface between two stoichiometric slabs in vacuum, at 0 K, with the film strained to the substrate. Indices are on the axes of each space group's standard setting. Each crystal was relaxed beforehand in r²SCAN+rVV10 in VASP. The learned potential PET-MAD ranked its faces and endings, and with D3 chose the arrangement, and but for magnetic metals and some other magnets set the film's thinning and inner displacements and each slab's far face, which DFT holds as they are. r²SCAN+rVV10 in our DFT code (PAW, 480 eV, dipole correction) relaxed up to 6 Å on each side of the interface, and the same atoms of each slab alone, for up to three pairs of endings. The values are those of the pair with the highest work of separation less the cost of its two cuts, which is the potential's less what the bare slabs gain in DFT. Band edges are those of the unstrained bulk crystals in HSE06, plus any spin–orbit shift from r²SCAN in VASP, lined up by the atoms' potentials in each slab's middle, and followed to the interface along any field there.", "check_against_measurements": {"summary": "The valence offsets were compared with published measurements on 103 pairs, whatever face was measured, and the conduction offsets on 40, many of them derived from measured gaps. They were 0.91 and 0.93 eV off (root mean square). Half of the valence offsets were within 0.38 eV, but 19 missed by over 1 eV, and the worst by 3.9 eV. Sorted afterwards, those with a face that is said to be made neutral by a partly filled plane, or with a warning of a field, did no better than predicting no change, and those with a gap of over 6 eV were about 1.2 eV off. The work and the dipole are unchecked. About a fifth of the library was added after this comparison: most of its magnets, ordered alloys and semimetals, every crystal of over 24 atoms, and those with Pr, Nd or a noble gas.", "properties": {"valence offset": {"bar": "missed, with a mean error in a change of 0.92 eV, against a bar of 0.35 and 1.76 for predicting no change", "least_change_taken_as_resolved": "0.95 eV"}, "conduction offset": {"bar": "missed, with a mean error in a change of 0.70 eV, against a bar of 0.35 and 1.42 for predicting no change", "least_change_taken_as_resolved": "0.95 eV"}}}, "warnings": ["Nothing tests how far the two crystals would react in time, or whether this interface could be grown. Other faces, endings or oxygen contents can give very different values."], "caution": "Some of these results are doubtful; see the notes after them.", "substrate": {"formula": "CaO2", "space_group": "I4/mmm", "lattice_lengths_A": [3.273, 3.273, 6.634], "face": "(001)", "cells_in_the_ending": 1, "outer_planes_before_relaxing": "O, Ca at 0.8 Å, O at 1.5 Å", "on_the_relaxed_bare_face": "each element's outermost atom lies at a depth of 0.0 Å for O and 0.8 Å for Ca", "hse06_gap_eV": 5.11, "r2scan_rvv10_gap_without_spin_orbit_coupling_eV": 3.51, "spin_orbit_coupling_included": false, "bare_ionisation_energy_eV": 6.44, "bare_electron_affinity_eV": 1.33}, "film": {"formula": "ZnSnSb2", "space_group": "I-42d", "lattice_lengths_A": [6.287, 6.287, 12.616], "face": "(100)", "cells_in_the_ending": 1, "outer_planes_before_relaxing": "Sb₂, Zn₂Sn₂ at 1.7 Å (the cut goes through a plane of Sb₃, and leaves it partly filled, with Sb₂)", "on_the_relaxed_bare_face": "each element's outermost atom lies at a depth of 0.0 Å for Sb, 1.6 Å for Sn and 1.8 Å for Zn", "note": "The lattice lengths are the unstrained crystal's, and the bare levels the strained film's.", "hse06_gap_eV": 0.36, "r2scan_rvv10_gap_without_spin_orbit_coupling_eV": 0.23, "spin_orbit_coupling_included": true, "bare_ionisation_energy_eV": 4.53, "bare_electron_affinity_eV": 4.16}, "fit": "1 cell of ZnSnSb₂(100) on 8 of CaO₂(001), with [010] along [100], in 85.7 Å² and 200 atoms; the film is strained by +4.1% and +3.8% in the plane and −4.2% along its normal", "values": {"valence_offset_eV": 0.99, "conduction_offset_eV": -3.76, "work_of_separation_J_per_m2": 0.8, "shortest_distance_across_A": 1.86, "interface_dipole_eV": -0.93, "alignment": "straddling (type I), with the lower conduction edge in ZnSnSb₂ and the higher valence edge in ZnSnSb₂"}, "standard_errors": {}, "definitions": {"valence_offset_eV": "The film's valence edge less the substrate's.", "conduction_offset_eV": "The film's conduction edge less the substrate's.", "work_of_separation_J_per_m2": "The energy to part the interface into two relaxed slabs, with the film still strained.", "shortest_distance_across_A": "The shortest distance between an atom of the substrate and one of the film.", "interface_dipole_eV": "How far joining raises the film's levels against the substrate's, from where a common vacuum level puts them."}, "search": ["the learned potential PET-MAD, with D3's dispersion, relaxed 32 placings, and has a work of separation of 0.84 J/m² for this one", "CaO₂ ends, before relaxing and in one cell of its face, in O, Ca at 0.8 Å, O at 1.5 Å", "ZnSnSb₂ ends, before relaxing and in one cell of its face, in Sb₂, Zn₂Sn₂ at 1.7 Å (the cut goes through a plane of Sb₃, and leaves it partly filled, with Sb₂)"], "other_endings": [], "bonding": "shortest distance across 1.86 Å (Sb–O, the film's atom first); contacts within 1.17 times their covalent radii and 0.7 Å of both atoms' shortest: Sb–O 3.5 per nm² at 1.86–1.99 Å", "structure": {"cell_A": [[6.546, 0.0, 0.0], [0.0, 13.092, 0.0], [0.0, 0.0, 56.0]], "symbols": "O Ca O O Ca O O Ca O O Ca O O Ca O O Ca O O Ca O O Ca O O Ca O O Ca O O Ca O O Ca O O Ca O O Ca O O Ca O O Ca O O Ca O O Ca O O Ca O O Ca O O Ca O O Ca O O Ca O O Ca O O Ca O O Ca O O Ca O O Ca O O Ca O O Ca O O Ca O O Ca O O Ca O O Ca O O Ca O O Ca O O Ca O O Ca O O Ca O O Ca O O Ca O O Ca O O Ca O O Ca O O Ca O O Ca O O Ca O O Ca O Sb Sb Zn Zn Sn Sn Sb Sb Sb Sb Zn Zn Sn Sn Sb Sb Sb Sb Zn Zn Sn Sn Sb Sb Sb Sb Zn Zn Sn Sn Sb Sb Sb Sb Zn Zn Sn Sn Sb Sb Sb Sb Zn Zn Sn Sn Sb Sb Sb Sb Zn Zn Sn Sn Sb Sb", "substrate_atoms": 144, "positions_from_the_learned_potential_A": [[6.54, 13.08, 7.2], [1.63, 1.63, 8.02], [6.55, 13.09, 8.71], [1.62, 1.64, 10.56], [6.54, 0.0, 11.32], [1.64, 1.64, 12.06], [0.0, 0.0, 13.87], [1.64, 1.64, 14.62], [0.0, 0.0, 15.37], [1.64, 1.64, 17.19], [0.0, 0.0, 17.94], [1.64, 1.64, 18.69], [0.0, 0.0, 20.5], [1.65, 1.64, 21.26], [0.04, 0.04, 21.99], [1.66, 1.68, 23.87], [6.54, 13.09, 24.39], [1.63, 1.62, 25.37], [6.54, 3.26, 7.2], [1.63, 4.9, 8.02], [6.55, 3.27, 8.71], [1.62, 4.91, 10.56], [6.54, 3.27, 11.32], [1.64, 4.91, 12.06], [0.0, 3.27, 13.87], [1.64, 4.91, 14.62], [0.0, 3.27, 15.37], [1.64, 4.91, 17.19], [0.0, 3.27, 17.94], [1.64, 4.91, 18.69], [0.0, 3.27, 20.5], [1.64, 4.91, 21.21], [0.03, 3.25, 22.0], [1.62, 4.85, 23.91], [0.01, 3.29, 24.57], [1.71, 4.97, 25.41], [6.54, 6.54, 7.2], [1.63, 8.18, 8.02], [6.55, 6.54, 8.71], [1.62, 8.19, 10.56], [6.54, 6.55, 11.32], [1.64, 8.18, 12.06], [0.0, 6.55, 13.87], [1.64, 8.18, 14.62], [0.0, 6.55, 15.37], [1.64, 8.18, 17.19], [0.0, 6.55, 17.94], [1.64, 8.18, 18.69], [0.0, 6.55, 20.5], [1.62, 8.15, 21.57], [6.5, 6.47, 22.0], [1.68, 8.15, 23.83], [0.07, 6.63, 24.66], [0.83, 8.2, 26.28], [6.54, 9.81, 7.2], [1.63, 11.45, 8.02], [6.55, 9.81, 8.71], [1.62, 11.46, 10.56], [6.54, 9.82, 11.32], [1.64, 11.46, 12.06], [0.0, 9.82, 13.87], [1.64, 11.46, 14.62], [0.0, 9.82, 15.37], [1.64, 11.46, 17.19], [0.0, 9.82, 17.94], [1.64, 11.46, 18.69], [0.0, 9.82, 20.5], [1.64, 11.43, 21.14], [6.54, 9.81, 22.0], [1.6, 11.5, 23.77], [6.55, 9.79, 24.55], [1.66, 11.42, 25.26], [3.27, 13.08, 7.2], [4.91, 1.63, 8.02], [3.27, 13.09, 8.71], [4.9, 1.64, 10.56], [3.26, 0.0, 11.32], [4.91, 1.64, 12.06], [3.27, 0.0, 13.87], [4.91, 1.64, 14.62], [3.27, 0.0, 15.37], [4.91, 1.64, 17.19], [3.27, 0.0, 17.94], [4.91, 1.64, 18.69], [3.27, 0.0, 20.5], [4.92, 1.63, 21.19], [3.29, 0.03, 21.99], [4.92, 1.72, 23.89], [3.27, 13.07, 24.42], [4.91, 1.53, 25.38], [3.27, 3.26, 7.2], [4.91, 4.9, 8.02], [3.27, 3.27, 8.71], [4.9, 4.91, 10.56], [3.26, 3.27, 11.32], [4.91, 4.91, 12.06], [3.27, 3.27, 13.87], [4.91, 4.91, 14.62], [3.27, 3.27, 15.37], [4.91, 4.91, 17.19], [3.27, 3.27, 17.94], [4.91, 4.91, 18.69], [3.27, 3.27, 20.5], [4.92, 4.89, 21.26], [3.3, 3.25, 22.0], [4.92, 4.92, 23.94], [3.29, 3.29, 24.64], [4.97, 4.86, 25.44], [3.27, 6.54, 7.2], [4.91, 8.18, 8.02], [3.27, 6.54, 8.71], [4.9, 8.19, 10.56], [3.26, 6.55, 11.32], [4.91, 8.18, 12.06], [3.27, 6.55, 13.87], [4.91, 8.18, 14.62], [3.27, 6.55, 15.37], [4.91, 8.18, 17.19], [3.27, 6.55, 17.94], [4.91, 8.18, 18.69], [3.27, 6.55, 20.5], [4.92, 8.17, 21.14], [3.32, 6.45, 21.99], [4.97, 8.15, 23.93], [3.25, 6.58, 24.39], [4.57, 8.22, 25.38], [3.27, 9.81, 7.2], [4.91, 11.45, 8.02], [3.27, 9.81, 8.71], [4.9, 11.46, 10.56], [3.26, 9.82, 11.32], [4.91, 11.46, 12.06], [3.27, 9.82, 13.87], [4.91, 11.46, 14.62], [3.27, 9.82, 15.37], [4.91, 11.46, 17.19], [3.27, 9.82, 17.94], [4.91, 11.46, 18.69], [3.27, 9.82, 20.5], [4.93, 11.46, 21.55], [3.31, 9.81, 21.98], [4.91, 11.48, 24.08], [3.23, 9.8, 24.29], [5.75, 10.41, 27.1], [4.76, 9.3, 48.73], [0.33, 11.32, 48.8], [2.41, 4.01, 46.21], [6.08, 12.96, 46.95], [2.49, 10.27, 47.13], [6.24, 7.12, 47.42], [0.69, 2.14, 45.8], [4.12, 5.83, 45.65], [4.09, 12.05, 45.54], [0.84, 8.76, 45.35], [5.73, 10.44, 44.09], [2.44, 7.2, 44.03], [5.67, 3.94, 44.1], [2.43, 0.64, 44.03], [4.09, 8.81, 42.74], [0.66, 12.09, 42.57], [0.97, 5.53, 42.57], [4.09, 2.26, 42.39], [2.45, 3.9, 41.06], [5.72, 0.63, 41.06], [2.45, 10.44, 41.06], [5.73, 7.17, 41.06], [0.82, 2.26, 39.73], [3.93, 5.54, 39.55], [4.25, 12.08, 39.56], [0.82, 8.81, 39.38], [5.73, 10.44, 38.04], [2.45, 7.17, 38.04], [5.72, 3.9, 38.05], [2.46, 0.62, 38.05], [4.09, 8.81, 36.72], [0.66, 12.09, 36.54], [0.97, 5.53, 36.54], [4.09, 2.26, 36.36], [2.45, 3.9, 35.03], [5.72, 0.63, 35.03], [2.45, 10.44, 35.04], [5.73, 7.17, 35.03], [0.82, 2.26, 33.71], [3.93, 5.54, 33.53], [4.25, 12.08, 33.53], [0.82, 8.81, 33.35], [5.75, 10.45, 32.04], [2.39, 7.15, 32.08], [5.77, 3.89, 32.0], [2.5, 0.69, 32.01], [4.06, 8.75, 30.84], [0.77, 12.07, 30.56], [0.85, 5.67, 30.46], [4.15, 2.3, 30.24], [3.1, 4.65, 29.46], [5.36, 0.12, 29.25], [2.45, 10.3, 29.09], [5.03, 6.69, 29.08], [4.27, 11.73, 27.41], [0.13, 8.84, 27.89]], "relaxed_positions_A": [[6.54, 13.08, 7.2], [1.63, 1.63, 8.02], [6.55, 13.09, 8.71], [1.62, 1.64, 10.56], [6.54, 0.0, 11.32], [1.64, 1.64, 12.06], [0.0, 0.0, 13.87], [1.64, 1.64, 14.62], [0.0, 0.0, 15.37], [1.64, 1.64, 17.19], [0.0, 0.0, 17.94], [1.64, 1.64, 18.69], [0.0, 0.0, 20.5], [1.66, 1.64, 21.27], [0.06, 0.0, 21.99], [1.66, 1.7, 23.82], [6.57, 13.11, 24.38], [1.66, 1.62, 25.33], [6.54, 3.26, 7.2], [1.63, 4.9, 8.02], [6.55, 3.27, 8.71], [1.62, 4.91, 10.56], [6.54, 3.27, 11.32], [1.64, 4.91, 12.06], [0.0, 3.27, 13.87], [1.64, 4.91, 14.62], [0.0, 3.27, 15.37], [1.64, 4.91, 17.19], [0.0, 3.27, 17.94], [1.64, 4.91, 18.69], [0.0, 3.27, 20.5], [1.64, 4.91, 21.21], [0.02, 3.24, 22.0], [1.65, 4.87, 23.88], [0.03, 3.3, 24.55], [1.71, 4.95, 25.39], [6.54, 6.54, 7.2], [1.63, 8.18, 8.02], [6.55, 6.54, 8.71], [1.62, 8.19, 10.56], [6.54, 6.55, 11.32], [1.64, 8.18, 12.06], [0.0, 6.55, 13.87], [1.64, 8.18, 14.62], [0.0, 6.55, 15.37], [1.64, 8.18, 17.19], [0.0, 6.55, 17.94], [1.64, 8.18, 18.69], [0.0, 6.55, 20.5], [1.64, 8.14, 21.56], [6.5, 6.48, 22.0], [1.7, 8.15, 23.82], [0.1, 6.6, 24.57], [0.86, 8.21, 26.23], [6.54, 9.81, 7.2], [1.63, 11.45, 8.02], [6.55, 9.81, 8.71], [1.62, 11.46, 10.56], [6.54, 9.82, 11.32], [1.64, 11.46, 12.06], [0.0, 9.82, 13.87], [1.64, 11.46, 14.62], [0.0, 9.82, 15.37], [1.64, 11.46, 17.19], [0.0, 9.82, 17.94], [1.64, 11.46, 18.69], [0.0, 9.82, 20.5], [1.65, 11.42, 21.11], [6.54, 9.79, 22.0], [1.63, 11.5, 23.79], [6.6, 9.79, 24.49], [1.69, 11.42, 25.29], [3.27, 13.08, 7.2], [4.91, 1.63, 8.02], [3.27, 13.09, 8.71], [4.9, 1.64, 10.56], [3.26, 0.0, 11.32], [4.91, 1.64, 12.06], [3.27, 0.0, 13.87], [4.91, 1.64, 14.62], [3.27, 0.0, 15.37], [4.91, 1.64, 17.19], [3.27, 0.0, 17.94], [4.91, 1.64, 18.69], [3.27, 0.0, 20.5], [4.93, 1.63, 21.17], [3.31, 0.01, 21.99], [4.94, 1.7, 23.88], [3.29, 13.11, 24.34], [4.92, 1.52, 25.38], [3.27, 3.26, 7.2], [4.91, 4.9, 8.02], [3.27, 3.27, 8.71], [4.9, 4.91, 10.56], [3.26, 3.27, 11.32], [4.91, 4.91, 12.06], [3.27, 3.27, 13.87], [4.91, 4.91, 14.62], [3.27, 3.27, 15.37], [4.91, 4.91, 17.19], [3.27, 3.27, 17.94], [4.91, 4.91, 18.69], [3.27, 3.27, 20.5], [4.93, 4.89, 21.27], [3.32, 3.23, 22.0], [4.96, 4.92, 23.91], [3.3, 3.29, 24.54], [4.96, 4.87, 25.41], [3.27, 6.54, 7.2], [4.91, 8.18, 8.02], [3.27, 6.54, 8.71], [4.9, 8.19, 10.56], [3.26, 6.55, 11.32], [4.91, 8.18, 12.06], [3.27, 6.55, 13.87], [4.91, 8.18, 14.62], [3.27, 6.55, 15.37], [4.91, 8.18, 17.19], [3.27, 6.55, 17.94], [4.91, 8.18, 18.69], [3.27, 6.55, 20.5], [4.92, 8.17, 21.1], [3.33, 6.46, 21.99], [4.98, 8.16, 24.0], [3.29, 6.57, 24.41], [4.55, 8.26, 25.44], [3.27, 9.81, 7.2], [4.91, 11.45, 8.02], [3.27, 9.81, 8.71], [4.9, 11.46, 10.56], [3.26, 9.82, 11.32], [4.91, 11.46, 12.06], [3.27, 9.82, 13.87], [4.91, 11.46, 14.62], [3.27, 9.82, 15.37], [4.91, 11.46, 17.19], [3.27, 9.82, 17.94], [4.91, 11.46, 18.69], [3.27, 9.82, 20.5], [4.95, 11.45, 21.53], [3.33, 9.81, 21.98], [4.94, 11.48, 24.13], [3.25, 9.8, 24.27], [5.8, 10.41, 27.23], [4.7, 9.3, 48.65], [0.26, 11.31, 48.73], [2.34, 4.01, 46.13], [6.01, 12.96, 46.88], [2.42, 10.27, 47.05], [6.17, 7.11, 47.34], [0.62, 2.13, 45.73], [4.05, 5.83, 45.57], [4.02, 12.05, 45.47], [0.77, 8.76, 45.28], [5.67, 10.44, 44.02], [2.37, 7.19, 43.96], [5.6, 3.94, 44.03], [2.36, 0.64, 43.96], [4.02, 8.8, 42.67], [0.59, 12.08, 42.49], [0.9, 5.53, 42.49], [4.02, 2.26, 42.31], [2.38, 3.89, 40.98], [5.65, 0.62, 40.98], [2.38, 10.44, 40.99], [5.66, 7.17, 40.98], [0.75, 2.26, 39.66], [3.86, 5.54, 39.48], [4.18, 12.07, 39.48], [0.75, 8.81, 39.3], [5.66, 10.44, 37.97], [2.38, 7.17, 37.97], [5.65, 3.89, 37.97], [2.39, 0.62, 37.97], [4.02, 8.8, 36.64], [0.59, 12.08, 36.47], [0.9, 5.53, 36.47], [4.02, 2.26, 36.29], [2.38, 3.89, 34.96], [5.65, 0.62, 34.96], [2.38, 10.44, 34.96], [5.66, 7.17, 34.96], [0.75, 2.26, 33.63], [3.86, 5.54, 33.45], [4.18, 12.07, 33.46], [0.75, 8.81, 33.28], [5.69, 10.46, 31.95], [2.33, 7.16, 32.0], [5.72, 3.9, 31.93], [2.42, 0.69, 31.93], [4.03, 8.71, 30.76], [0.68, 12.08, 30.45], [0.76, 5.7, 30.38], [4.09, 2.31, 30.16], [2.96, 4.62, 29.41], [5.18, 0.06, 29.17], [2.47, 10.34, 29.05], [4.93, 6.66, 28.92], [4.25, 11.65, 27.22], [0.16, 8.78, 27.86]], "largest_force_eV_per_A": 0.039}, "notes_on_the_results": {"known_limit": "Our DFT code often warns that a k-mesh, which is shifted off Γ, lacks the crystal's symmetry. For 107 bulk crystals with that warning, the HSE06 gaps were within 0.1 eV of VASP's. Its effect on the slabs is untested. ", "warnings": ["ZnSnSb₂'s bare levels, and so the dipole, are those of its partly filled plane, and may be far from a real surface's. So may the line-up, where the crystals hardly bond.", "r²SCAN all but closes ZnSnSb₂'s gap, so its edges are less sure.", "The joined cell has rearranged, moving an atom of O in CaO₂ by 2.4 Å, and another search could end elsewhere.", "The crystals have begun to react or mix, and the values include that. These atoms have lost at least half of their shortest bonds to their own crystal, and are bonded to the other: 2 O of CaO₂ (from O to Sb).", "Alone, the slab of ZnSnSb₂ has rearranged, moving an atom of Zn by 1.4 Å, much as in the joined cell. Its bare levels are that slab's, and the work is measured against it."]}, "run_times": ["structure search with the learned potential PET-MAD and D3 (200 atoms): 564 s on 16 vCPUs (AMD EPYC).", "r²SCAN+rVV10 potentials and edges of a bulk crystal in our DFT code, 2 runs (3 to 8 atoms): 4 to 10 s each on 16 vCPUs (AMD EPYC).", "HSE06 band edges of a bulk crystal in our DFT code, 2 runs (3 to 8 atoms): 6 to 34 s each on 16 vCPUs (AMD EPYC, Intel Xeon).", "r²SCAN+rVV10 relaxation of a slab in our DFT code, 3 runs (56 to 200 atoms): 81 to 1,428 s each on 16 vCPUs (AMD EPYC).", "r²SCAN+rVV10 single point of a slab in our DFT code, 3 runs (56 to 200 atoms): 42 to 492 s each on 16 vCPUs (AMD EPYC)."]}